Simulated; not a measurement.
{"material": "F-43m LiAlGe(110) on P6₃/m Ba₄Ta₂O₉(10-10)", "family": "junctions of semiconductors and insulators", "design": {"substrate": "Ba4Ta2O9", "film": "LiAlGe", "fit": 1}, "method": "One abrupt interface between two stoichiometric slabs in vacuum, at 0 K, with the film strained to the substrate. Indices are on the axes of each space group's standard setting. Each crystal was relaxed beforehand in r²SCAN+rVV10 in VASP. The learned potential PET-MAD ranked its faces and endings, and with D3 chose the arrangement, and but for magnetic metals and some other magnets set the film's thinning and inner displacements and each slab's far face, which DFT holds as they are. r²SCAN+rVV10 in our DFT code (PAW, 480 eV, dipole correction) relaxed up to 6 Å on each side of the interface, and the same atoms of each slab alone, for up to three pairs of endings. The values are those of the pair with the highest work of separation less the cost of its two cuts, which is the potential's less what the bare slabs gain in DFT. Band edges are those of the unstrained bulk crystals in HSE06, plus any spin–orbit shift from r²SCAN in VASP, lined up by the atoms' potentials in each slab's middle, and followed to the interface along any field there.", "check_against_measurements": {"summary": "The valence offsets were compared with published measurements on 103 pairs, whatever face was measured, and the conduction offsets on 40, many of them derived from measured gaps. They were 0.91 and 0.93 eV off (root mean square). Half of the valence offsets were within 0.38 eV, but 19 missed by over 1 eV, and the worst by 3.9 eV. Sorted afterwards, those with a face that is said to be made neutral by a partly filled plane, or with a warning of a field, did no better than predicting no change, and those with a gap of over 6 eV were about 1.2 eV off. The work and the dipole are unchecked. About a fifth of the library was added after this comparison: most of its magnets, ordered alloys and semimetals, every crystal of over 24 atoms, and those with Pr, Nd or a noble gas.", "properties": {"valence offset": {"bar": "missed, with a mean error in a change of 0.92 eV, against a bar of 0.35 and 1.76 for predicting no change", "least_change_taken_as_resolved": "0.95 eV"}, "conduction offset": {"bar": "missed, with a mean error in a change of 0.70 eV, against a bar of 0.35 and 1.42 for predicting no change", "least_change_taken_as_resolved": "0.95 eV"}}}, "known_limit": "Our DFT code often warns that a k-mesh, which is shifted off Γ, lacks the crystal's symmetry. For 107 bulk crystals with that warning, the HSE06 gaps were within 0.1 eV of VASP's. Its effect on the slabs is untested.", "warnings": ["Only those faces of Ba₄Ta₂O₉ that have small cells were tried, so it may have one of lower energy.", "Nothing tests how far the two crystals would react in time, or whether this interface could be grown. Other faces, endings or oxygen contents can give very different values."], "caution": "Some of these results are doubtful; see the notes after them.", "substrate": {"formula": "Ba4Ta2O9", "space_group": "P6_3/m", "lattice_lengths_A": [6.069, 6.069, 16.417], "face": "(10-10)", "cells_in_the_ending": 1, "outer_planes_before_relaxing": "Ba₂O₂, O at 0.7 Å, O at 1.2 Å, Ta₂ at 1.8 Å (the cut goes through a plane of O₃, and leaves it partly filled, with O)", "on_the_relaxed_bare_face": "each element's outermost atom lies at a depth of 0.0 Å for O, 0.0 Å for Ba and 1.6 Å for Ta", "hse06_gap_eV": 5.6, "r2scan_rvv10_gap_without_spin_orbit_coupling_eV": 4.56, "spin_orbit_coupling_included": true, "bare_ionisation_energy_eV": 4.69, "bare_electron_affinity_eV": -0.91}, "film": {"formula": "LiAlGe", "space_group": "F-43m", "lattice_lengths_A": [5.951, 5.951, 5.951], "face": "(110)", "cells_in_the_ending": 1, "outer_planes_before_relaxing": "LiAlGe, LiAlGe at 2.1 Å", "on_the_relaxed_bare_face": "each element's outermost atom lies at a depth of 0.0 Å for Li, 0.2 Å for Ge and 0.7 Å for Al", "note": "The lattice lengths are the unstrained crystal's, and the bare levels the strained film's.", "hse06_gap_eV": 0.32, "r2scan_rvv10_gap_without_spin_orbit_coupling_eV": 0.25, "spin_orbit_coupling_included": true, "bare_ionisation_energy_eV": 3.87, "bare_electron_affinity_eV": 3.55}, "fit": "4 cells of LiAlGe(110) on 1 of Ba₄Ta₂O₉(10-10), with [001] along [1-210], in 99.6 Å² and 252 atoms; the film is strained by +2.0% and −2.5% in the plane and +0.1% along its normal", "values": {"valence_offset_eV": 3.38, "conduction_offset_eV": -1.89, "work_of_separation_J_per_m2": 0.78, "shortest_distance_across_A": 1.81, "interface_dipole_eV": 2.57, "alignment": "straddling (type I), with the lower conduction edge in LiAlGe and the higher valence edge in LiAlGe"}, "standard_errors": {}, "definitions": {"valence_offset_eV": "The film's valence edge less the substrate's.", "conduction_offset_eV": "The film's conduction edge less the substrate's.", "work_of_separation_J_per_m2": "The energy to part the interface into two relaxed slabs, with the film still strained.", "shortest_distance_across_A": "The shortest distance between an atom of the substrate and one of the film.", "interface_dipole_eV": "How far joining raises the film's levels against the substrate's, from where a common vacuum level puts them."}, "search": ["the learned potential PET-MAD, with D3's dispersion, relaxed 32 placings, and has a work of separation of 0.81 J/m² for this one", "Ba₄Ta₂O₉ ends, before relaxing and in one cell of its face, in Ba₂O₂, O at 0.7 Å, O at 1.2 Å, Ta₂ at 1.8 Å (the cut goes through a plane of O₃, and leaves it partly filled, with O)", "LiAlGe ends, before relaxing and in one cell of its face, in LiAlGe, LiAlGe at 2.1 Å"], "other_endings": [], "bonding": "shortest distance across 1.81 Å (Li–O, the film's atom first); contacts within 1.17 times their covalent radii and 0.7 Å of both atoms' shortest: Li–O 4.0 per nm² at 1.81–2.15 Å, Al–O 1.0 per nm² at 1.84 Å, Ge–Ba 4.0 per nm² at 3.20–3.30 Å, Al–Ba 1.0 per nm² at 3.57 Å", "structure": {"cell_A": [[6.069, 0.0, 0.0], [0.0, 16.417, 0.0], [0.0, 0.0, 60.48]], "symbols": "Ba Ba O O O O Ta Ta O O O O O Ba Ba Ba Ba O O O O O Ba Ba Ta Ta O O O O O O O O Ba Ba Ta Ta O O O O O Ba Ba Ba Ba O O O O O Ba Ba Ta Ta O O O O O O O O Ba Ba Ta Ta O O O O O Ba Ba Ba Ba O O O O O Ba Ba Ta Ta O O O O O O O O Ba Ba Ta Ta O O O O O Ba Ba Ba Ba O O O O O Ta Ta O O O O Ba Ba Li Al Ge Li Al Ge Li Al Ge Li Al Ge Li Al Ge Li Al Ge Li Al Ge Li Al Ge Li Al Ge Li Al Ge Li Al Ge Li Al Ge Li Al Ge Li Al Ge Li Al Ge Li Al Ge Li Al Ge Li Al Ge Li Al Ge Li Al Ge Li Al Ge Li Al Ge Li Al Ge Li Al Ge Li Al Ge Li Al Ge Li Al Ge Li Al Ge Li Al Ge Li Al Ge Li Al Ge Li Al Ge Li Al Ge Li Al Ge Li Al Ge Li Al Ge Li Al Ge Li Al Ge Li Al Ge Li Al Ge Li Al Ge Li Al Ge Li Al Ge Li Al Ge", "substrate_atoms": 120, "positions_from_the_learned_potential_A": [[3.09, 14.19, 7.17], [3.08, 10.43, 7.17], [5.56, 9.93, 7.17], [5.57, 14.69, 7.18], [1.23, 12.31, 7.8], [4.56, 12.31, 8.24], [0.01, 10.81, 8.72], [0.02, 13.81, 8.72], [1.65, 14.68, 9.18], [1.64, 9.92, 9.18], [4.83, 10.02, 9.93], [4.84, 14.6, 9.93], [0.3, 12.31, 10.29], [3.04, 12.32, 10.56], [3.11, 4.1, 10.92], [3.06, 16.41, 10.57], [3.05, 8.21, 10.58], [5.85, 4.1, 10.91], [1.49, 6.36, 11.28], [1.49, 1.84, 11.28], [4.53, 1.69, 11.78], [4.53, 6.51, 11.78], [6.06, 14.26, 12.26], [6.06, 10.38, 12.26], [0.06, 5.6, 12.24], [0.06, 2.6, 12.24], [2.64, 9.97, 12.39], [2.64, 14.66, 12.39], [1.48, 4.1, 12.93], [4.2, 12.31, 13.03], [4.83, 4.1, 13.28], [1.58, 12.31, 13.53], [0.42, 6.43, 13.93], [0.42, 1.77, 13.93], [3.03, 2.17, 14.04], [3.03, 6.04, 14.04], [3.03, 10.83, 14.04], [3.03, 13.8, 14.04], [4.66, 14.64, 14.5], [4.66, 9.98, 14.5], [1.82, 9.98, 15.22], [1.82, 14.64, 15.22], [3.32, 12.31, 15.56], [0.0, 12.31, 15.79], [0.0, 4.1, 15.79], [0.0, 0.0, 15.79], [0.0, 8.21, 15.79], [2.74, 4.1, 16.03], [4.25, 6.43, 16.36], [4.25, 1.77, 16.36], [1.4, 1.77, 17.08], [1.4, 6.43, 17.08], [3.03, 14.25, 17.54], [3.03, 10.38, 17.54], [3.03, 5.59, 17.54], [3.03, 2.62, 17.54], [5.65, 9.98, 17.65], [5.65, 14.64, 17.65], [4.49, 4.1, 18.05], [1.17, 12.31, 18.29], [1.87, 4.1, 18.55], [4.61, 12.31, 18.79], [3.45, 6.43, 19.19], [3.45, 1.77, 19.19], [0.0, 2.17, 19.3], [0.0, 6.04, 19.3], [0.0, 10.83, 19.3], [0.0, 13.8, 19.3], [1.63, 14.64, 19.76], [1.63, 9.98, 19.76], [4.85, 9.98, 20.48], [4.85, 14.64, 20.48], [0.29, 12.31, 20.81], [3.03, 12.31, 21.05], [3.03, 4.1, 21.05], [3.03, 0.0, 21.05], [3.03, 8.21, 21.05], [5.78, 4.1, 21.28], [1.21, 6.43, 21.62], [1.21, 1.77, 21.62], [4.44, 1.77, 22.34], [4.44, 6.43, 22.34], [6.07, 14.25, 22.8], [6.07, 10.38, 22.8], [6.07, 5.59, 22.8], [6.07, 2.62, 22.8], [2.62, 9.98, 22.91], [2.62, 14.64, 22.91], [1.45, 4.11, 23.38], [4.27, 12.29, 23.58], [4.89, 4.1, 23.82], [1.56, 12.32, 23.92], [0.36, 6.43, 24.49], [0.37, 1.72, 24.43], [3.05, 2.12, 24.52], [3.04, 6.1, 24.55], [2.99, 10.8, 24.59], [2.98, 13.8, 24.59], [4.57, 14.74, 25.05], [4.55, 9.82, 25.06], [1.53, 10.09, 25.57], [1.56, 14.54, 25.58], [3.28, 12.3, 25.93], [6.03, 12.32, 25.94], [0.04, 4.11, 26.24], [0.03, 16.37, 26.24], [0.05, 8.26, 26.3], [3.08, 4.3, 26.56], [4.77, 6.43, 27.58], [4.43, 1.8, 27.02], [1.52, 1.95, 27.08], [1.85, 6.67, 27.5], [3.21, 5.59, 28.17], [3.03, 2.62, 27.96], [4.41, 3.96, 28.79], [1.79, 4.11, 28.84], [3.13, 6.06, 30.13], [2.88, 1.72, 29.61], [0.05, 2.17, 29.55], [0.32, 6.17, 29.74], [0.76, 2.08, 53.31], [4.02, 2.09, 52.55], [5.21, 4.14, 53.09], [3.64, 4.14, 50.84], [0.55, 4.14, 50.96], [2.09, 2.09, 50.92], [0.65, 2.09, 48.79], [3.66, 2.08, 48.8], [5.18, 4.14, 48.77], [3.67, 4.14, 46.69], [0.61, 4.14, 46.69], [2.14, 2.08, 46.69], [0.64, 2.09, 44.58], [3.65, 2.08, 44.58], [5.17, 4.14, 44.58], [3.67, 4.14, 42.48], [0.61, 4.14, 42.48], [2.14, 2.08, 42.48], [0.64, 2.09, 40.37], [3.65, 2.08, 40.37], [5.17, 4.14, 40.37], [3.67, 4.14, 38.27], [0.61, 4.14, 38.26], [2.14, 2.08, 38.26], [0.66, 2.11, 36.15], [3.67, 2.11, 36.15], [5.2, 4.15, 36.19], [3.66, 4.29, 34.06], [0.63, 4.15, 34.02], [2.15, 2.09, 34.06], [2.96, 0.41, 30.82], [4.26, 2.13, 32.65], [5.27, 4.2, 32.03], [0.76, 6.19, 53.31], [4.02, 6.19, 52.55], [5.21, 8.24, 53.09], [3.64, 8.24, 50.84], [0.55, 8.24, 50.96], [2.09, 6.19, 50.92], [0.65, 6.19, 48.79], [3.66, 6.19, 48.8], [5.18, 8.24, 48.77], [3.67, 8.24, 46.69], [0.61, 8.24, 46.69], [2.14, 6.19, 46.69], [0.64, 6.19, 44.58], [3.65, 6.19, 44.58], [5.17, 8.24, 44.58], [3.67, 8.24, 42.48], [0.61, 8.24, 42.48], [2.14, 6.19, 42.48], [0.64, 6.19, 40.37], [3.65, 6.19, 40.37], [5.17, 8.24, 40.37], [3.67, 8.24, 38.27], [0.61, 8.24, 38.26], [2.14, 6.19, 38.26], [0.66, 6.2, 36.1], [3.63, 6.2, 36.11], [5.17, 8.24, 36.18], [3.66, 8.17, 34.03], [0.54, 8.22, 33.97], [2.08, 6.22, 33.95], [3.15, 3.9, 30.37], [3.7, 6.27, 31.85], [5.2, 8.29, 31.89], [0.76, 10.29, 53.31], [4.02, 10.3, 52.55], [5.21, 12.35, 53.09], [3.64, 12.35, 50.84], [0.55, 12.35, 50.96], [2.09, 10.29, 50.92], [0.65, 10.3, 48.79], [3.66, 10.29, 48.8], [5.18, 12.35, 48.77], [3.67, 12.35, 46.69], [0.61, 12.35, 46.69], [2.14, 10.29, 46.69], [0.64, 10.29, 44.58], [3.65, 10.29, 44.58], [5.17, 12.35, 44.58], [3.67, 12.35, 42.48], [0.61, 12.35, 42.48], [2.14, 10.29, 42.48], [0.64, 10.29, 40.37], [3.65, 10.29, 40.37], [5.17, 12.35, 40.37], [3.67, 12.35, 38.27], [0.61, 12.35, 38.26], [2.14, 10.29, 38.26], [0.63, 10.27, 36.16], [3.65, 10.27, 36.15], [5.17, 12.34, 36.2], [3.62, 12.33, 34.14], [0.53, 12.33, 34.02], [2.07, 10.29, 34.05], [0.71, 10.32, 31.67], [3.98, 10.29, 32.4], [5.17, 12.35, 31.89], [0.76, 14.4, 53.31], [4.02, 14.4, 52.55], [5.21, 0.03, 53.09], [3.64, 0.04, 50.84], [0.55, 0.03, 50.96], [2.09, 14.4, 50.92], [0.65, 14.4, 48.79], [3.66, 14.4, 48.8], [5.18, 0.03, 48.77], [3.67, 0.03, 46.69], [0.61, 0.03, 46.69], [2.14, 14.4, 46.69], [0.64, 14.4, 44.58], [3.65, 14.4, 44.58], [5.17, 0.03, 44.58], [3.67, 0.03, 42.48], [0.61, 0.03, 42.48], [2.14, 14.4, 42.48], [0.64, 14.4, 40.37], [3.65, 14.4, 40.37], [5.17, 0.03, 40.37], [3.67, 0.03, 38.27], [0.61, 0.03, 38.26], [2.14, 14.4, 38.26], [0.63, 14.39, 36.18], [3.67, 14.39, 36.17], [5.19, 0.04, 36.19], [3.64, 0.01, 34.16], [0.62, 0.06, 34.05], [2.09, 14.38, 34.08], [0.74, 14.27, 31.79], [3.97, 14.37, 32.4], [5.29, 16.4, 31.92]], "relaxed_positions_A": [[3.09, 14.19, 7.17], [3.08, 10.43, 7.17], [5.56, 9.93, 7.17], [5.57, 14.69, 7.18], [1.23, 12.31, 7.8], [4.56, 12.31, 8.24], [0.01, 10.81, 8.72], [0.02, 13.81, 8.72], [1.65, 14.68, 9.18], [1.64, 9.92, 9.18], [4.83, 10.02, 9.93], [4.84, 14.6, 9.93], [0.3, 12.31, 10.29], [3.04, 12.32, 10.56], [3.11, 4.1, 10.92], [3.06, 16.41, 10.57], [3.05, 8.21, 10.58], [5.85, 4.1, 10.91], [1.49, 6.36, 11.28], [1.49, 1.84, 11.28], [4.53, 1.69, 11.78], [4.53, 6.51, 11.78], [6.06, 14.26, 12.26], [6.06, 10.38, 12.26], [0.06, 5.6, 12.24], [0.06, 2.6, 12.24], [2.64, 9.97, 12.39], [2.64, 14.66, 12.39], [1.48, 4.1, 12.93], [4.2, 12.31, 13.03], [4.83, 4.1, 13.28], [1.58, 12.31, 13.53], [0.42, 6.43, 13.93], [0.42, 1.77, 13.93], [3.03, 2.17, 14.04], [3.03, 6.04, 14.04], [3.03, 10.83, 14.04], [3.03, 13.8, 14.04], [4.66, 14.64, 14.5], [4.66, 9.98, 14.5], [1.82, 9.98, 15.22], [1.82, 14.64, 15.22], [3.32, 12.31, 15.56], [0.0, 12.31, 15.79], [0.0, 4.1, 15.79], [0.0, 0.0, 15.79], [0.0, 8.21, 15.79], [2.74, 4.1, 16.03], [4.25, 6.43, 16.36], [4.25, 1.77, 16.36], [1.4, 1.77, 17.08], [1.4, 6.43, 17.08], [3.03, 14.25, 17.54], [3.03, 10.38, 17.54], [3.03, 5.59, 17.54], [3.03, 2.62, 17.54], [5.65, 9.98, 17.65], [5.65, 14.64, 17.65], [4.49, 4.1, 18.05], [1.17, 12.31, 18.29], [1.87, 4.1, 18.55], [4.61, 12.31, 18.79], [3.45, 6.43, 19.19], [3.45, 1.77, 19.19], [0.0, 2.17, 19.3], [0.0, 6.04, 19.3], [0.0, 10.83, 19.3], [0.0, 13.8, 19.3], [1.63, 14.64, 19.76], [1.63, 9.98, 19.76], [4.85, 9.98, 20.48], [4.85, 14.64, 20.48], [0.29, 12.31, 20.81], [3.03, 12.31, 21.05], [3.03, 4.1, 21.05], [3.03, 0.0, 21.05], [3.03, 8.21, 21.05], [5.78, 4.1, 21.28], [1.21, 6.43, 21.62], [1.21, 1.77, 21.62], [4.44, 1.77, 22.34], [4.44, 6.43, 22.34], [6.07, 14.25, 22.8], [6.07, 10.38, 22.8], [6.07, 5.59, 22.8], [6.07, 2.62, 22.8], [2.62, 9.98, 22.91], [2.62, 14.64, 22.91], [1.46, 4.11, 23.37], [4.26, 12.3, 23.54], [4.9, 4.11, 23.82], [1.57, 12.32, 23.93], [0.37, 6.45, 24.48], [0.38, 1.71, 24.41], [3.03, 2.12, 24.53], [3.03, 6.1, 24.56], [3.0, 10.81, 24.59], [2.99, 13.8, 24.59], [4.6, 14.72, 25.03], [4.58, 9.85, 25.04], [1.57, 10.09, 25.58], [1.59, 14.54, 25.6], [3.33, 12.31, 25.92], [6.02, 12.32, 25.98], [0.03, 4.11, 26.24], [0.01, 16.36, 26.28], [0.05, 8.28, 26.34], [3.04, 4.28, 26.52], [4.75, 6.38, 27.49], [4.39, 1.8, 26.94], [1.48, 1.94, 27.08], [1.83, 6.64, 27.46], [3.19, 5.56, 28.12], [3.02, 2.59, 27.95], [4.41, 3.94, 28.74], [1.79, 4.09, 28.82], [3.15, 6.05, 30.07], [2.9, 1.67, 29.59], [0.05, 2.16, 29.53], [0.3, 6.16, 29.7], [0.79, 2.09, 53.26], [4.05, 2.09, 52.51], [5.24, 4.14, 53.04], [3.67, 4.14, 50.79], [0.57, 4.14, 50.91], [2.11, 2.09, 50.87], [0.67, 2.09, 48.74], [3.68, 2.09, 48.75], [5.21, 4.14, 48.72], [3.7, 4.14, 46.64], [0.64, 4.14, 46.64], [2.16, 2.09, 46.64], [0.66, 2.09, 44.54], [3.67, 2.09, 44.54], [5.2, 4.14, 44.54], [3.7, 4.14, 42.43], [0.64, 4.14, 42.43], [2.16, 2.09, 42.43], [0.66, 2.09, 40.32], [3.67, 2.09, 40.32], [5.2, 4.14, 40.32], [3.7, 4.14, 38.22], [0.64, 4.14, 38.22], [2.16, 2.09, 38.22], [0.7, 2.11, 36.1], [3.7, 2.11, 36.11], [5.22, 4.15, 36.13], [3.65, 4.3, 34.04], [0.64, 4.16, 33.98], [2.16, 2.09, 33.96], [2.82, 0.44, 30.91], [4.25, 2.13, 32.58], [5.26, 4.21, 31.98], [0.79, 6.19, 53.26], [4.05, 6.2, 52.51], [5.24, 8.25, 53.04], [3.67, 8.25, 50.79], [0.57, 8.25, 50.91], [2.11, 6.19, 50.87], [0.67, 6.19, 48.74], [3.68, 6.19, 48.75], [5.21, 8.25, 48.72], [3.7, 8.25, 46.64], [0.64, 8.24, 46.64], [2.16, 6.19, 46.64], [0.66, 6.19, 44.54], [3.67, 6.19, 44.54], [5.2, 8.25, 44.54], [3.7, 8.25, 42.43], [0.64, 8.24, 42.43], [2.16, 6.19, 42.43], [0.66, 6.19, 40.32], [3.67, 6.19, 40.32], [5.2, 8.25, 40.32], [3.7, 8.25, 38.22], [0.64, 8.24, 38.22], [2.16, 6.19, 38.22], [0.69, 6.21, 36.05], [3.65, 6.21, 36.07], [5.2, 8.24, 36.11], [3.67, 8.18, 34.0], [0.56, 8.23, 33.91], [2.09, 6.23, 33.86], [3.15, 3.92, 30.34], [3.7, 6.26, 31.81], [5.18, 8.29, 31.8], [0.79, 10.3, 53.26], [4.05, 10.3, 52.51], [5.24, 12.35, 53.04], [3.67, 12.35, 50.79], [0.57, 12.35, 50.91], [2.11, 10.3, 50.87], [0.67, 10.3, 48.74], [3.68, 10.3, 48.75], [5.21, 12.35, 48.72], [3.7, 12.35, 46.64], [0.64, 12.35, 46.64], [2.16, 10.3, 46.64], [0.66, 10.3, 44.54], [3.67, 10.3, 44.54], [5.2, 12.35, 44.54], [3.7, 12.35, 42.43], [0.64, 12.35, 42.43], [2.16, 10.3, 42.43], [0.66, 10.3, 40.32], [3.67, 10.3, 40.32], [5.2, 12.35, 40.32], [3.7, 12.35, 38.22], [0.64, 12.35, 38.22], [2.16, 10.3, 38.22], [0.66, 10.27, 36.11], [3.67, 10.27, 36.11], [5.2, 12.33, 36.12], [3.64, 12.32, 34.1], [0.58, 12.33, 33.98], [2.09, 10.28, 33.97], [0.72, 10.28, 31.66], [3.95, 10.3, 32.28], [5.22, 12.34, 31.78], [0.79, 14.4, 53.26], [4.05, 14.41, 52.51], [5.24, 0.04, 53.04], [3.67, 0.04, 50.79], [0.57, 0.04, 50.91], [2.11, 14.4, 50.87], [0.67, 14.4, 48.74], [3.68, 14.4, 48.75], [5.21, 0.04, 48.72], [3.7, 0.04, 46.64], [0.64, 0.04, 46.64], [2.16, 14.4, 46.64], [0.66, 14.4, 44.54], [3.67, 14.4, 44.54], [5.2, 0.04, 44.54], [3.7, 0.04, 42.43], [0.64, 0.04, 42.43], [2.16, 14.4, 42.43], [0.66, 14.4, 40.32], [3.67, 14.4, 40.32], [5.2, 0.04, 40.32], [3.7, 0.04, 38.22], [0.64, 0.04, 38.22], [2.16, 14.4, 38.22], [0.66, 14.39, 36.13], [3.71, 14.39, 36.14], [5.22, 0.04, 36.13], [3.64, 0.01, 34.14], [0.65, 0.04, 34.02], [2.12, 14.38, 34.01], [0.76, 14.29, 31.75], [4.01, 14.36, 32.34], [5.31, 16.4, 31.87]], "largest_force_eV_per_A": 0.101}, "notes_on_the_results": {"warnings": ["Ba₄Ta₂O₉'s bare levels, and so the dipole, are those of its partly filled plane, and may be far from a real surface's. So may the line-up, where the crystals hardly bond.", "The joined cell has rearranged, moving an atom of Li in LiAlGe by 3.7 Å, and another search could end elsewhere."]}, "run_times": ["structure search with the learned potential PET-MAD and D3 (252 atoms): 450 s on 16 vCPUs (Intel Xeon).", "r²SCAN+rVV10 potentials and edges of a bulk crystal in our DFT code, 2 runs (3 to 30 atoms): 5 to 9 s each on 16 vCPUs (AMD EPYC).", "HSE06 band edges of a bulk crystal in our DFT code (30 atoms): 21 s on 60 vCPUs (AMD EPYC).", "HSE06 band edges of a bulk crystal in our DFT code (3 atoms): 5 s on 16 vCPUs (AMD EPYC).", "r²SCAN+rVV10 relaxation of a slab in our DFT code (252 atoms): 1,799 s on 60 vCPUs (Intel Xeon).", "r²SCAN+rVV10 single point of a slab in our DFT code (252 atoms): 352 s on 60 vCPUs (Intel Xeon).", "r²SCAN+rVV10 relaxation of a slab in our DFT code, 2 runs (120 to 132 atoms): 203 to 310 s each on 16 vCPUs (Intel Xeon).", "r²SCAN+rVV10 single point of a slab in our DFT code, 2 runs (120 to 132 atoms): 127 to 167 s each on 16 vCPUs (Intel Xeon)."]}